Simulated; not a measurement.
{"series": "Selective deposition: Ru(EtCp)(dmpd) [(2,4-dimethylpentadienyl)(ethylcyclopentadienyl)ruthenium] on a layer of hexyne [3-hexyne] on each surface", "what_changes": "the surface", "about": "These values are gathered from the members' own records, and the series may have further members that aren't given here. A pair of members is compared in the methods that have both. The methods disagree on it if two put it in opposite orders, each by more than any stated margin, and it's otherwise too close to tell if one is within that margin. Signs are counted likewise. A percentage is null where the mean size is within the margin. Agreement between methods doesn't show that they're right.", "quantities": [{"quantity": "the whole precursor's adsorption energy on the full layer, in eV", "methods_and_checks": ["Plane-wave PAW DFT on slabs in the DFT code. Learned potentials proposed the structures, r²SCAN+rVV10 converged them, and any other method is a single point on those. Energies have no zero-point terms. Each member has the fastest of its searched reactions, by transition-state theory at 250 °C and 10 Pa, so the sort can change along the series. A product can fall back until its by-product leaves, or until a further step uses it up, which is assumed to take a second. An H atom that splits off an arriving molecule on a metal is assumed not to return. The layer is one packing in a small periodic cell, on an ideal slab, and a missing molecule repeats in every cell. A real layer has a range of gaps, and boundaries and dirt, and can spread aside to make room. A co-reactant can also change it, as by hydrolysing a silane's remaining ligands. So these numbers don't say whether a real film grows. No barrier in a layer has been checked against a measurement. Forty cases on layers were searched again, from another seed and with twice the effort. In r²SCAN+rVV10, 76 bound states moved by 0.06 eV on average (5% of the binding), and three were lower by 0.2 to 0.9 eV. 126 reactions' tops moved by 0.15 eV (13% of their mean distance from the gas's level): 12 were lower by 0.2 to 1.3 eV, and 14 higher by 0.2 to 1.0. So the fastest rate at 250 °C moved over a hundredfold on 17 of 75 faces. Both searches share their potentials and their rules for sites, and can miss the same path. These are calculated steps on ideal slabs, and no forecast of whether or where a film grows, even where the methods agree. A rule that we built on such steps called 22 of 50 published cases of selective deposition rightly (44%), where always saying “no selectivity” gets 25."], "members": [{"member": "bare Cu(111)", "r²SCAN+rVV10": -0.65, "rev-vdW-DF2": -0.57, "optB88-vdW": -0.83}, {"member": "bare Ru(0001)", "r²SCAN+rVV10": -0.72, "rev-vdW-DF2": -0.61, "optB88-vdW": -0.88}]}, {"quantity": "the energy of the fastest reaction's top on the full layer, from the reactants, in eV", "methods_and_checks": ["Plane-wave PAW DFT on slabs in the DFT code. Learned potentials proposed the structures, r²SCAN+rVV10 converged them, and any other method is a single point on those. Energies have no zero-point terms. Each member has the fastest of its searched reactions, by transition-state theory at 250 °C and 10 Pa, so the sort can change along the series. A product can fall back until its by-product leaves, or until a further step uses it up, which is assumed to take a second. An H atom that splits off an arriving molecule on a metal is assumed not to return. The layer is one packing in a small periodic cell, on an ideal slab, and a missing molecule repeats in every cell. A real layer has a range of gaps, and boundaries and dirt, and can spread aside to make room. A co-reactant can also change it, as by hydrolysing a silane's remaining ligands. So these numbers don't say whether a real film grows. No barrier in a layer has been checked against a measurement. Forty cases on layers were searched again, from another seed and with twice the effort. In r²SCAN+rVV10, 76 bound states moved by 0.06 eV on average (5% of the binding), and three were lower by 0.2 to 0.9 eV. 126 reactions' tops moved by 0.15 eV (13% of their mean distance from the gas's level): 12 were lower by 0.2 to 1.3 eV, and 14 higher by 0.2 to 1.0. So the fastest rate at 250 °C moved over a hundredfold on 17 of 75 faces. Both searches share their potentials and their rules for sites, and can miss the same path. These are calculated steps on ideal slabs, and no forecast of whether or where a film grows, even where the methods agree. A rule that we built on such steps called 22 of 50 published cases of selective deposition rightly (44%), where always saying “no selectivity” gets 25."], "members": [{"member": "bare Cu(111)", "note": "Ru(EtCp)(dmpd) → C₁₄H₁₉Ru* + H*, by C–H scission. Its product has a RuC₁₄H₁₉ with no bond to the face or the layer. Whether that would stay wasn't calculated. Somewhere on its path inhibitors have moved across the face, with no barrier calculated for that.", "r²SCAN+rVV10": 1.22, "rev-vdW-DF2": 1.35, "optB88-vdW": 1.11}, {"member": "bare Ru(0001)", "note": "Ru(EtCp)(dmpd) → C₁₄H₁₉Ru* + H*, by C–H scission. Its product has a RuC₁₄H₁₉ with no bond to the face or the layer. Whether that would stay wasn't calculated.", "r²SCAN+rVV10": 1.52, "rev-vdW-DF2": 1.81, "optB88-vdW": 1.61}]}, {"quantity": "the whole precursor's adsorption energy on the layer with one molecule missing, in eV", "methods_and_checks": ["Plane-wave PAW DFT on slabs in the DFT code. Learned potentials proposed the structures, r²SCAN+rVV10 converged them, and any other method is a single point on those. Energies have no zero-point terms. Each member has the fastest of its searched reactions, by transition-state theory at 250 °C and 10 Pa, so the sort can change along the series. A product can fall back until its by-product leaves, or until a further step uses it up, which is assumed to take a second. An H atom that splits off an arriving molecule on a metal is assumed not to return. The layer is one packing in a small periodic cell, on an ideal slab, and a missing molecule repeats in every cell. A real layer has a range of gaps, and boundaries and dirt, and can spread aside to make room. A co-reactant can also change it, as by hydrolysing a silane's remaining ligands. So these numbers don't say whether a real film grows. No barrier in a layer has been checked against a measurement. Forty cases on layers were searched again, from another seed and with twice the effort. In r²SCAN+rVV10, 76 bound states moved by 0.06 eV on average (5% of the binding), and three were lower by 0.2 to 0.9 eV. 126 reactions' tops moved by 0.15 eV (13% of their mean distance from the gas's level): 12 were lower by 0.2 to 1.3 eV, and 14 higher by 0.2 to 1.0. So the fastest rate at 250 °C moved over a hundredfold on 17 of 75 faces. Both searches share their potentials and their rules for sites, and can miss the same path. These are calculated steps on ideal slabs, and no forecast of whether or where a film grows, even where the methods agree. A rule that we built on such steps called 22 of 50 published cases of selective deposition rightly (44%), where always saying “no selectivity” gets 25."], "members": [{"member": "bare Cu(111)", "r²SCAN+rVV10": -0.95, "rev-vdW-DF2": -0.82, "optB88-vdW": -1.11}, {"member": "bare Ru(0001)", "r²SCAN+rVV10": -0.63, "rev-vdW-DF2": -0.54, "optB88-vdW": -0.8}]}, {"quantity": "the energy of the fastest reaction's top on the layer with one molecule missing, from the reactants, in eV", "methods_and_checks": ["Plane-wave PAW DFT on slabs in the DFT code. Learned potentials proposed the structures, r²SCAN+rVV10 converged them, and any other method is a single point on those. Energies have no zero-point terms. Each member has the fastest of its searched reactions, by transition-state theory at 250 °C and 10 Pa, so the sort can change along the series. A product can fall back until its by-product leaves, or until a further step uses it up, which is assumed to take a second. An H atom that splits off an arriving molecule on a metal is assumed not to return. The layer is one packing in a small periodic cell, on an ideal slab, and a missing molecule repeats in every cell. A real layer has a range of gaps, and boundaries and dirt, and can spread aside to make room. A co-reactant can also change it, as by hydrolysing a silane's remaining ligands. So these numbers don't say whether a real film grows. No barrier in a layer has been checked against a measurement. Forty cases on layers were searched again, from another seed and with twice the effort. In r²SCAN+rVV10, 76 bound states moved by 0.06 eV on average (5% of the binding), and three were lower by 0.2 to 0.9 eV. 126 reactions' tops moved by 0.15 eV (13% of their mean distance from the gas's level): 12 were lower by 0.2 to 1.3 eV, and 14 higher by 0.2 to 1.0. So the fastest rate at 250 °C moved over a hundredfold on 17 of 75 faces. Both searches share their potentials and their rules for sites, and can miss the same path. These are calculated steps on ideal slabs, and no forecast of whether or where a film grows, even where the methods agree. A rule that we built on such steps called 22 of 50 published cases of selective deposition rightly (44%), where always saying “no selectivity” gets 25."], "members": [{"member": "bare Cu(111)", "note": "Ru(EtCp)(dmpd) → C₁₄H₁₉Ru* + H*, by C–H scission. Somewhere on its path inhibitors have moved across the face, with no barrier calculated for that.", "r²SCAN+rVV10": 0.66, "rev-vdW-DF2": 0.95, "optB88-vdW": 0.72}, {"member": "bare Ru(0001)", "note": "Ru(EtCp)(dmpd) → C₁₄H₁₉Ru* + H*, by C–H scission.", "r²SCAN+rVV10": 0.6, "rev-vdW-DF2": 0.95, "optB88-vdW": 0.82}]}]}